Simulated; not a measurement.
{"material": "amorphous Si₆₅Al₃₀Sr₅ oxide", "family": "silicate, aluminate and oxynitride glasses", "design": {"Al": 30, "Mg": 0, "Sr": 5, "La": 0, "Y": 0, "Sc": 0, "Ta": 0, "Ti": 0, "nitrogen": 0}, "nominal_atomic_percent": {"Si": 23.21, "Al": 10.71, "Sr": 1.79, "O": 64.29}, "method": "One small cell of this glass, which a learned potential quenched from the melt. r²SCAN in the DFT code relaxed the atoms without spin, in a cell whose volume the potential had set, and HSE06 was run on the result. A gap lies between a cell's highest filled and lowest empty levels at Γ, so tail and defect states count. The formation energy is from the elements' crystals and O₂ and N₂ molecules, with no correction. The quench is many orders of magnitude faster than any real melt's, and the glass has no hydrogen or pores, so a deposited film may be denser or lighter. This composition may crystallise or unmix when it is really melted.", "check_against_measurements": "None of these values has been checked against measurements.", "atoms_in_the_cell": {"Al": 8, "O": 51, "Si": 19, "Sr": 1}, "shows_crystalline_order": false, "formation_energy_ev_per_atom": -2.994, "r2scan_gap_ev": 5.269, "hse06_gap_ev": 6.401, "relaxation": {"converged": true, "steps": 6, "energy_change_ev": -0.061, "largest_force_left_ev_per_angstrom": 0.052}, "structure_from_the_learned_potential": {"cubic_cell_side_angstrom": 10.437, "positions_angstrom": {"Al": [[8.644, 1.018, 1.966], [3.007, 1.631, 7.578], [3.25, 9.855, 0.083], [6.565, 5.953, 1.19], [9.307, 2.065, 4.308], [4.68, 9.822, 5.588], [9.669, 9.19, 3.914], [6.539, 3.294, 3.263]], "O": [[4.235, 6.334, 4.055], [6.254, 9.704, 6.579], [2.928, 0.057, 8.675], [2.197, 4.75, 4.191], [1.37, 8.449, 7.545], [0.329, 6.673, 0.627], [7.504, 10.315, 1.356], [9.641, 0.478, 3.423], [2.051, 8.846, 0.962], [4.005, 0.065, 4.063], [7.929, 2.22, 3.117], [5.088, 2.531, 3.851], [0.501, 9.099, 5.112], [1.493, 2.672, 10.004], [9.352, 2.023, 6.027], [5.185, 6.542, 0.298], [1.989, 3.253, 2.022], [3.416, 8.136, 9.268], [8.125, 6.107, 0.488], [2.784, 0.907, 0.99], [5.657, 4.485, 6.745], [2.136, 7.099, 5.332], [8.198, 8.683, 4.546], [6.256, 4.079, 1.58], [1.388, 1.854, 7.061], [10.436, 8.525, 2.502], [6.486, 6.714, 2.736], [7.024, 10.081, 9.181], [0.081, 3.173, 3.8], [9.758, 1.637, 0.797], [4.131, 1.191, 6.174], [2.053, 6.875, 2.655], [6.241, 1.757, 0.196], [10.194, 6.76, 6.307], [6.578, 6.667, 5.451], [2.472, 2.15, 4.276], [0.16, 4.212, 7.01], [3.735, 8.901, 6.667], [8.182, 5.16, 6.848], [4.019, 3.185, 0.478], [5.668, 8.584, 4.612], [3.82, 3.064, 8.079], [4.972, 9.85, 0.375], [4.136, 5.739, 8.451], [9.869, 4.189, 0.191], [9.737, 6.035, 8.779], [7.93, 8.223, 7.158], [5.815, 7.809, 8.505], [7.071, 4.356, 4.508], [9.737, 2.357, 8.646], [5.924, 4.02, 9.349]], "Si": [[2.828, 8.978, 7.953], [5.607, 3.22, 0.282], [1.632, 3.39, 3.58], [10.28, 2.699, 10.142], [3.99, 1.628, 4.562], [10.393, 2.577, 7.15], [6.9, 5.056, 5.918], [4.663, 7.012, 9.312], [2.594, 2.487, 0.739], [2.61, 6.286, 4.042], [0.911, 7.868, 6.075], [9.581, 5.768, 10.372], [6.778, 8.995, 8.041], [7.147, 8.405, 5.678], [1.082, 7.7, 1.616], [9.701, 5.54, 7.253], [5.657, 7.043, 4.021], [4.833, 4.29, 8.135], [6.398, 0.114, 0.219]], "Sr": [[1.774, 10.409, 3.009]]}}, "structure_relaxed_by_dft": {"cubic_cell_side_angstrom": 10.437, "positions_angstrom": {"Al": [[8.643, 1.019, 1.96], [2.991, 1.65, 7.573], [3.251, 9.854, 0.076], [6.568, 5.965, 1.184], [9.308, 2.053, 4.321], [4.689, 9.824, 5.589], [9.658, 9.176, 3.903], [6.54, 3.304, 3.266]], "O": [[4.228, 6.344, 4.049], [6.262, 9.693, 6.561], [2.922, 0.054, 8.661], [2.203, 4.739, 4.203], [1.365, 8.435, 7.538], [0.332, 6.67, 0.622], [7.499, 10.309, 1.356], [9.638, 0.469, 3.421], [2.063, 8.837, 0.974], [4.042, 0.082, 4.063], [7.931, 2.227, 3.123], [5.093, 2.548, 3.868], [0.474, 9.079, 5.116], [1.496, 2.665, 10.002], [9.327, 2.01, 6.039], [5.19, 6.577, 0.302], [1.982, 3.231, 2.035], [3.407, 8.142, 9.26], [8.127, 6.117, 0.48], [2.796, 0.906, 0.986], [5.652, 4.481, 6.747], [2.129, 7.104, 5.323], [8.178, 8.687, 4.544], [6.253, 4.087, 1.58], [1.376, 1.848, 7.038], [0.004, 8.528, 2.492], [6.489, 6.706, 2.747], [7.046, 10.1, 9.172], [0.1, 3.146, 3.829], [9.757, 1.648, 0.805], [4.128, 1.201, 6.183], [2.038, 6.878, 2.66], [6.238, 1.763, 0.207], [10.206, 6.73, 6.293], [6.568, 6.675, 5.456], [2.481, 2.134, 4.289], [0.149, 4.192, 7.0], [3.717, 8.905, 6.646], [8.182, 5.151, 6.85], [4.009, 3.194, 0.48], [5.667, 8.578, 4.59], [3.815, 3.081, 8.087], [4.98, 9.842, 0.339], [4.151, 5.755, 8.447], [9.875, 4.188, 0.197], [9.734, 6.026, 8.775], [7.93, 8.226, 7.155], [5.823, 7.83, 8.51], [7.073, 4.371, 4.51], [9.737, 2.355, 8.656], [5.919, 4.046, 9.365]], "Si": [[2.825, 8.979, 7.941], [5.599, 3.228, 0.286], [1.64, 3.372, 3.598], [10.285, 2.7, 10.145], [4.003, 1.636, 4.572], [10.372, 2.562, 7.156], [6.903, 5.062, 5.925], [4.667, 7.03, 9.311], [2.586, 2.486, 0.745], [2.605, 6.279, 4.038], [0.903, 7.857, 6.075], [9.589, 5.761, 10.368], [6.798, 9.007, 8.04], [7.135, 8.404, 5.684], [1.077, 7.697, 1.608], [9.708, 5.523, 7.252], [5.655, 7.038, 4.023], [4.835, 4.3, 8.145], [6.404, 0.121, 0.208]], "Sr": [[1.804, 10.385, 3.011]]}}, "run_times": ["a learned potential's quench at 7 K/ps in LAMMPS, 4 melts to a run, 4 runs (398 to 403 atoms): 4,195 to 5,636 s each on 4 vCPUs (AMD EPYC).", "a learned potential's quench of 6 small cells in LAMMPS (78 atoms): 457 s on 4 vCPUs (AMD EPYC).", "r²SCAN relaxation, 6 runs (78 to 81 atoms): 29 to 48 s each on 16 vCPUs (AMD EPYC, Intel Xeon).", "r²SCAN single point, 6 runs (78 to 81 atoms): 6 to 12 s each on 16 vCPUs (AMD EPYC).", "HSE06 single point, 6 runs (78 to 81 atoms): 12 to 30 s each on 16 vCPUs (AMD EPYC, Intel Xeon)."]}